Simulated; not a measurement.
{"property": "segregation of a dopant, solute or vacancy to a planar fault", "host": "Cu", "host_structure": "fcc", "fault": "coherent twin boundary on (1 1 1)", "guest": "interstitial H", "series": ["Interstitials at the coherent twin boundary on (1 1 1) in fcc Cu"], "definition": "A segregation energy is that of the cell with the guest at a site, less that with it at the reference, 7.2 Å from the fault's middle. A negative one means that the fault binds the guest.", "method": "r²SCAN, with plane waves and PAW, in a fixed periodic cell of 192 sites, in which the faults lie 17 Å apart and the guest 8.8 Å from its images. The learned potential PET-MAD, which knows no charge, relaxed 12 starts, in the empty spheres near the fault and far from it. r²SCAN relaxed every atom from 6 starts, among them the potential's lowest forms, keeping each start's symmetry. The plane waves faded out smoothly about a cutoff of 510 eV, with Gaussian smearing of 0.2 eV, and energies are taken to zero width. It was relaxed on 4×4×1 k-points, and its energy is on 7×7×2. The DFT code's search for lower electronic states ran on each final structure, on the coarser mesh, and included magnetic ones. PBEsol and RPBE repeated the main sites as single points on r²SCAN's structures, at 480 and 480 eV. The structures were scaled by 0.997 for PBEsol and 1.027 for RPBE, which brings the pure host to that functional's own volume. There is no spin–orbit coupling, and no vibration or temperature. Neighbours are listed out to 3.08 Å, or to 1.22 times the nearest one's distance if that is more.", "known_errors": "These segregation energies haven't been checked against measurements. Wider or longer cells, or denser k-meshes, moved the energies of ten substitutional solutes in nonmagnetic elemental metals by 0.005 eV (5%) on average, and at most by 0.02. Larger cells weren't tried in compounds. A search with three times the starts and no symmetry changed one of 13 cases drawn at random, none of them an interstitial, by over 0.01 eV. That was Ni in TiN, by 0.06, which can leave its site in several directions. A metal's expansion is an estimate, corrected by the finer mesh's stress and a guessed stiffness, and can differ by 0.05 Å from its relaxed structure's.", "segregation_energy_on_the_lowest_site_found_in_the_fault's_own_layers_eV": {"r2SCAN": -0.026, "PBEsol": -0.025, "RPBE": -0.019}, "agreement": "The methods agree on the sign. They span 0.007, or 30% of their mean size.", "sites": [{"height_ang": -1.02, "segregation_energy_eV": {"r2SCAN": -0.026, "PBEsol": -0.025, "RPBE": -0.019}, "r2SCAN": {"neighbours_ang": "3 Cu at 1.823, 3 Cu at 1.834", "bader_charge_e": -0.28, "segregation_on_the_coarser_mesh_eV": -0.022}}, {"height_ang": -1.54, "segregation_energy_eV": {"r2SCAN": 0.184}, "r2SCAN": {"neighbours_ang": "4 Cu at 1.640, 9 Cu at 2.979, 3 Cu at 2.998", "bader_charge_e": -0.3, "segregation_on_the_coarser_mesh_eV": 0.181}}, {"height_ang": -2.59, "segregation_energy_eV": {"r2SCAN": 0.197}, "r2SCAN": {"neighbours_ang": "3 Cu at 1.638, 1 Cu at 1.643, 3 Cu at 2.976, 6 Cu at 2.982, 3 Cu at 2.994", "bader_charge_e": -0.3, "segregation_on_the_coarser_mesh_eV": 0.192}}, {"height_ang": -3.1, "segregation_energy_eV": {"r2SCAN": -0.008}, "r2SCAN": {"neighbours_ang": "6 Cu at 1.827", "bader_charge_e": -0.28, "segregation_on_the_coarser_mesh_eV": -0.004}}, {"height_ang": -7.23, "role": "the reference", "stands_at_eV": 0.0, "r2SCAN": {"neighbours_ang": "6 Cu at 1.827", "bader_charge_e": -0.28}}, {"height_ang": -7.74, "segregation_energy_eV": {"r2SCAN": 0.207}, "r2SCAN": {"neighbours_ang": "4 Cu at 1.639, 9 Cu at 2.979, 3 Cu at 2.996", "bader_charge_e": -0.3, "segregation_on_the_coarser_mesh_eV": 0.2}}], "relaxation_volume_at_the_reference_from_the_cell's_pressure_r2SCAN_ang3": 2.8, "clean_fault_r2SCAN": {"energy_mJ_per_m2": 24.3, "expansion_along_the_normal_ang": 0.01, "volume_for_each_site_ang3": 11.43}, "perfect_crystal_r2SCAN": {"space_group": "Fm-3m (225)", "unstrained_cell_to_which_the_indices_refer": {"a_ang": 3.576, "b_ang": 3.576, "c_ang": 3.576, "alpha": 90.0, "beta": 90.0, "gamma": 90.0}, "bulk_modulus_at_fixed_shape_and_sites_GPa": 162}, "structures_r2SCAN": {"about": "The atoms are those nearest the guest, in Å from it, with z along the fault's normal.", "cell_ang": [[7.585, -4.379, 0.0], [0.0, 8.759, 0.0], [0.0, 0.0, 33.043]], "at_a_height_of_-1.02_ang": ["H 0.000 0.000 0.000", "Cu 1.292 0.746 1.047", "Cu 0.000 -1.492 1.047", "Cu -1.292 0.746 1.047", "Cu -1.289 -0.744 -1.070", "Cu 0.000 1.489 -1.070", "Cu 1.289 -0.744 -1.070", "Cu -2.542 -1.468 1.031", "Cu 2.542 -1.468 1.031", "Cu 0.000 2.935 1.031", "Cu 2.543 1.468 -1.054", "Cu 0.000 -2.937 -1.054", "Cu -2.543 1.468 -1.054", "Cu 0.000 0.000 -3.136", "Cu -1.266 -0.731 3.106", "Cu 0.000 1.462 3.106", "Cu 1.266 -0.731 3.106", "Cu 1.268 -3.648 1.025", "Cu -2.525 2.922 1.025", "Cu 3.792 -0.725 -1.048", "Cu -2.524 -2.922 -1.048", "Cu -1.268 3.646 -1.048", "Cu 1.268 3.646 -1.048", "Cu 2.524 -2.922 -1.048", "Cu -3.792 -0.725 -1.048", "Cu 1.268 2.188 -3.119", "Cu 2.529 0.004 -3.119", "Cu -1.261 -2.192 -3.119", "Cu 1.261 -2.192 -3.119", "Cu -2.529 0.004 -3.119"], "at_the_reference": ["H 0.000 0.000 0.000", "Cu 1.290 0.745 1.056", "Cu 0.000 -1.490 1.056", "Cu -1.290 0.745 1.056", "Cu -1.290 -0.745 -1.060", "Cu 0.000 1.490 -1.060", "Cu 1.290 -0.745 -1.060", "Cu -2.543 -1.468 1.038", "Cu 2.543 -1.468 1.038", "Cu 0.000 2.936 1.038", "Cu 2.543 1.468 -1.042", "Cu 0.000 -2.936 -1.042", "Cu -2.543 1.468 -1.042", "Cu 0.000 0.000 3.122", "Cu 0.000 0.000 -3.125", "Cu 2.524 2.922 1.033", "Cu 3.793 0.725 1.033", "Cu -1.268 -3.647 1.033", "Cu 1.268 -3.647 1.033", "Cu -3.793 0.725 1.033", "Cu -2.524 2.922 1.033", "Cu 3.793 -0.725 -1.036", "Cu -2.524 -2.922 -1.036", "Cu -1.268 3.647 -1.036", "Cu 1.268 3.647 -1.036", "Cu 2.524 -2.922 -1.036", "Cu -3.793 -0.725 -1.036", "Cu 1.261 2.192 3.105", "Cu 2.529 -0.004 3.105", "Cu -1.268 -2.188 3.105"]}, "run_times": ["r²SCAN relaxation of the perfect crystal, in the DFT code (1 atoms): 12 s on 8 vCPUs (AMD EPYC).", "r²SCAN relaxation of a fault, with single points of it and of the perfect crystal, in the DFT code, in which at least one calculation stopped for want of memory (16 atoms): 551 s on 16 vCPUs (AMD EPYC).", "a search of a guest's sites and forms on the learned potential PET-MAD (192 atoms): 35 s on 16 vCPUs (Intel Xeon).", "r²SCAN runs of the wide cell without a guest, in the DFT code, 2 runs (192 atoms): 50 to 359 s each on 16 vCPUs (AMD EPYC).", "r²SCAN relaxation and single point of a guest at one site, in the DFT code, 6 runs (193 atoms): 1,697 to 2,336 s each on 16 vCPUs (AMD EPYC).", "PBEsol search for the perfect crystal's volume, in the DFT code (1 atoms): 4 s on 8 vCPUs (AMD EPYC).", "PBEsol single points on r²SCAN's structures, in the DFT code, 2 runs (193 atoms): 592 to 754 s each on 16 vCPUs (AMD EPYC).", "RPBE search for the perfect crystal's volume, in the DFT code (1 atoms): 6 s on 8 vCPUs (AMD EPYC).", "RPBE single points on r²SCAN's structures, in the DFT code, 2 runs (193 atoms): 643 to 851 s each on 16 vCPUs (AMD EPYC)."]}